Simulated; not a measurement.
{"series": "Ordered monolayers: R = octadecyl; bare TiN(100); 3.74 molecules per nm²", "what_changes": "the head", "about": "These values are gathered from the members' own records, and the series may have further members that aren't given here. A pair of members is compared in the methods that have both. The methods disagree on it if two put it in opposite orders, each by more than any stated margin, and it's otherwise too close to tell if one is within that margin. Signs are counted likewise. A percentage is null where the mean size is within the margin. Agreement between methods doesn't show that they're right.", "quantities": [{"quantity": "the energy of the equation, per molecule, in eV", "methods_and_checks": ["Plane-wave PAW DFT in VASP 6.6.1, at 0 K with no vibrations. rev-vdW-DF2 relaxed the structures, and r²SCAN+rVV10, optB88-vdW and BEEF-vdW are single points on those. These calculations missed our marks against measured monolayers, as their changes of work function are off by 69 to 87%, mostly too negative, and their energies are unchecked. A second, harder search of 55 random layers found a packing over 0.1 eV lower for 3 of them, by up to 0.3 eV (16%). It moved their changes of work function, which depend strongly on the packing, by about 0.14 eV (12%) on average, and by up to 1.6 eV."], "members": [{"member": "R–COOH → RCOO* + ½ H₂", "rev-vdW-DF2": -3.74, "r²SCAN+rVV10": -4.0, "optB88-vdW": -4.52, "BEEF-vdW": -3.37}, {"member": "R–C≡CH → RCC* + ½ H₂", "rev-vdW-DF2": -1.77, "r²SCAN+rVV10": -1.99, "optB88-vdW": -2.5, "BEEF-vdW": -1.37}, {"member": "R–NH₂ → RNH₂*", "rev-vdW-DF2": -2.31, "r²SCAN+rVV10": -2.46, "optB88-vdW": -2.98, "BEEF-vdW": -1.65}, {"member": "R–OH → RO* + ½ H₂", "rev-vdW-DF2": -2.74, "r²SCAN+rVV10": -2.95, "optB88-vdW": -3.49, "BEEF-vdW": -2.38}, {"member": "R–PO(OH)₂ → RPO₃* + H₂", "rev-vdW-DF2": -4.12, "r²SCAN+rVV10": -4.5, "optB88-vdW": -4.99, "BEEF-vdW": -3.54}, {"member": "R–PO(OH)₂ → RPO₃H* + ½ H₂", "rev-vdW-DF2": -4.46, "r²SCAN+rVV10": -4.81, "optB88-vdW": -5.27, "BEEF-vdW": -3.83}, {"member": "R–SH → RS* + ½ H₂", "rev-vdW-DF2": -2.56, "r²SCAN+rVV10": -2.75, "optB88-vdW": -3.27, "BEEF-vdW": -2.1}, {"member": "R–SO₃H → RSO₃* + ½ H₂", "rev-vdW-DF2": -3.95, "r²SCAN+rVV10": -4.38, "optB88-vdW": -4.8, "BEEF-vdW": -3.06}], "agreement": {"margin": 0.1, "all methods": {"on_each_member's_sign": {"agree": 8, "disagree": 0}, "on_each_pair's_order": {"agree": 27, "disagree": 1}}, "r²SCAN+rVV10 against rev-vdW-DF2": {"on_each_member's_sign": {"agree": 8, "disagree": 0}, "on_each_pair's_order": {"agree": 28, "disagree": 0}, "mean_difference": -0.274, "mean_absolute_difference_as_percent_of_the_mean_size": 8.5, "mean_absolute_difference_in_changes_between_members_as_percent_of_their_mean_size": 10.2}, "optB88-vdW against rev-vdW-DF2": {"on_each_member's_sign": {"agree": 8, "disagree": 0}, "on_each_pair's_order": {"agree": 28, "disagree": 0}, "mean_difference": -0.771, "mean_absolute_difference_as_percent_of_the_mean_size": 24.1, "mean_absolute_difference_in_changes_between_members_as_percent_of_their_mean_size": 7.2}, "BEEF-vdW against rev-vdW-DF2": {"on_each_member's_sign": {"agree": 8, "disagree": 0}, "on_each_pair's_order": {"agree": 27, "disagree": 1}, "mean_difference": 0.544, "mean_absolute_difference_as_percent_of_the_mean_size": 17.0, "mean_absolute_difference_in_changes_between_members_as_percent_of_their_mean_size": 18.1}}}, {"quantity": "the change of work function, in eV", "methods_and_checks": ["Plane-wave PAW DFT in VASP 6.6.1, at 0 K with no vibrations. rev-vdW-DF2 relaxed the structures, and r²SCAN+rVV10, optB88-vdW and BEEF-vdW are single points on those. These calculations missed our marks against measured monolayers, as their changes of work function are off by 69 to 87%, mostly too negative, and their energies are unchecked. A second, harder search of 55 random layers found a packing over 0.1 eV lower for 3 of them, by up to 0.3 eV (16%). It moved their changes of work function, which depend strongly on the packing, by about 0.14 eV (12%) on average, and by up to 1.6 eV."], "members": [{"member": "R–COOH → RCOO* + ½ H₂", "rev-vdW-DF2": 0.14, "r²SCAN+rVV10": 0.25, "optB88-vdW": 0.18, "BEEF-vdW": 0.27}, {"member": "R–C≡CH → RCC* + ½ H₂", "rev-vdW-DF2": 0.8, "r²SCAN+rVV10": 0.96, "optB88-vdW": 0.85, "BEEF-vdW": 0.93}, {"member": "R–NH₂ → RNH₂*", "rev-vdW-DF2": -1.53, "r²SCAN+rVV10": -1.5, "optB88-vdW": -1.5, "BEEF-vdW": -1.47}, {"member": "R–OH → RO* + ½ H₂", "rev-vdW-DF2": -0.01, "r²SCAN+rVV10": 0.16, "optB88-vdW": 0.02, "BEEF-vdW": 0.11}, {"member": "R–PO(OH)₂ → RPO₃* + H₂", "rev-vdW-DF2": 0.63, "r²SCAN+rVV10": 0.83, "optB88-vdW": 0.67, "BEEF-vdW": 0.8}, {"member": "R–PO(OH)₂ → RPO₃H* + ½ H₂", "rev-vdW-DF2": 0.38, "r²SCAN+rVV10": 0.51, "optB88-vdW": 0.41, "BEEF-vdW": 0.5}, {"member": "R–SH → RS* + ½ H₂", "rev-vdW-DF2": 1.33, "r²SCAN+rVV10": 1.56, "optB88-vdW": 1.38, "BEEF-vdW": 1.48}, {"member": "R–SO₃H → RSO₃* + ½ H₂", "rev-vdW-DF2": 1.06, "r²SCAN+rVV10": 1.22, "optB88-vdW": 1.1, "BEEF-vdW": 1.2}], "agreement": {"margin": 0.3, "all methods": {"on_each_member's_sign": {"agree": 6, "disagree": 0, "too_close_to_tell": 2}, "on_each_pair's_order": {"agree": 22, "disagree": 0, "too_close_to_tell": 6}}, "r²SCAN+rVV10 against rev-vdW-DF2": {"on_each_member's_sign": {"agree": 6, "disagree": 0, "too_close_to_tell": 2}, "on_each_pair's_order": {"agree": 22, "disagree": 0, "too_close_to_tell": 6}, "mean_difference": 0.149, "mean_absolute_difference_as_percent_of_the_mean_size": 20.2, "mean_absolute_difference_in_changes_between_members_as_percent_of_their_mean_size": 7.1}, "optB88-vdW against rev-vdW-DF2": {"on_each_member's_sign": {"agree": 6, "disagree": 0, "too_close_to_tell": 2}, "on_each_pair's_order": {"agree": 22, "disagree": 0, "too_close_to_tell": 6}, "mean_difference": 0.0387, "mean_absolute_difference_as_percent_of_the_mean_size": 5.3, "mean_absolute_difference_in_changes_between_members_as_percent_of_their_mean_size": 1.0}, "BEEF-vdW against rev-vdW-DF2": {"on_each_member's_sign": {"agree": 6, "disagree": 0, "too_close_to_tell": 2}, "on_each_pair's_order": {"agree": 22, "disagree": 0, "too_close_to_tell": 6}, "mean_difference": 0.128, "mean_absolute_difference_as_percent_of_the_mean_size": 17.3, "mean_absolute_difference_in_changes_between_members_as_percent_of_their_mean_size": 3.6}}}]}